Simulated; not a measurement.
{"film": "amorphous In–Zn oxide (In:Zn = 1:3)", "defect": "one added O", "series": "Added O atoms in amorphous In–Zn oxide (In:Zn = 1:3), from site to site", "method": "Plane-wave PAW DFT in our DFT code, at the one k-point (¼, ¼, ¼) and at the film's own fixed lattice. r²SCAN found the structures, with the middle of a smooth cutoff at 330 eV in the searches and then at 540 eV. HSE06, DD-PBE0 and HISS are single points at those structures, at 510 eV. DD-PBE0 has 1/ε∞ = 0.252 of exact exchange, by the film's calculated ε∞, and HISS is a double range-separated hybrid. An even number of electrons was relaxed without spin, and then tested for a lower magnetic state in r²SCAN, but in the hybrids only at a peroxide's saddles with a narrow gap. \"HSE06, relaxed\" is no single point, but has each structure converged again in HSE06. At each charge DFT relaxed starting structures about the site. Where a first round of those gave a form of the wanted sort, with an even number of electrons, a learned potential proposed more. The lowest form of that sort was taken, which needn't be the lowest in the cell. Where hops were searched, it then settled, step by step, into any lower minimum that it reaches with its charge kept, either over less than 0.2 eV or, if that minimum is no hop away, by a way no higher than its lowest hop. The film wasn't annealed about it. At −2 the added O is an oxide ion like the rest, and is taken to be the one that is left over when all O are matched to the perfect film's sites by the least movement. At 0 two O are bonded, as a peroxide. The first starts lay within about 3.5 Å of the chosen O, and were followed wherever they relaxed to. The charge −1, which has one hole within 4.2 Å of the added O, was searched from their forms. A single hole counts as trapped if two atoms have at least 0.45 of its spin in r²SCAN, by Hirshfeld's moments. r²SCAN tends to spread a hole, and to distort the film too little about it. It may find none where a hybrid would, and the hybrids' single points may bind one too weakly. That, or a missed form, would make the correlation energy U too low. So a hole was also relaxed in HSE06 directly, with the metals pushed back from one O near the defect, and the spin set there. It began from r²SCAN's lowest minimum, or from the form with no hole, and r²SCAN's starts may include its result. In \"HSE06, relaxed\", levels and comparisons between sites take the lower of the two forms, unless that hole went over 4.2 Å away. Where it's over 0.1 eV the lower, those comparisons leave out the other methods' values that involve this charge, as a film's means always do. They leave out those values in every method where HSE06's hole didn't stay at the defect, and r²SCAN's lies over 0.2 eV above one that spread or went elsewhere. A hop moves the defect by over 1.5 Å, or changes which anions are bonded to each other. It keeps its charge all the way, and in r²SCAN has a barrier back of at least 0.15 eV. Ways on which the charge leaves for a band weren't aimed at, and don't count. An oxide ion often moves by pushing on the next, so any O within 3 Å of it may make that move. But where the spare's own place moves no more than 1.5 Å, it's called a rearrangement, and isn't ranked among the ion's hops. A peroxide's paths were searched without spin, so a lower one on which its two holes part would be missed. A hop's barrier is r²SCAN's highest saddle over the start, with no zero-point energy or correction for images. Where it has several, those within 0.1 eV of that one were tested too, and some lower ones, as where its prefactor is large. So was every saddle at which a peroxide's bond is over 1.6 Å long, or shared with a third O, as the hybrids raise those. Its rate adds the waiting time over any of them that lengthens the wait by a quarter or more in some method. An untested one may still be the slowest. A rate is along that one way, and counts no time in any minimum but the start. A hop's end may fall further. A single hop may be undone, so these aren't the activation energies of diffusion. Climbing-image nudged elastic bands (NEBs) ran towards the likeliest neighbouring minima. A saddle was sought at each hump, and any that converged was relaxed down both sides, until saddles, or NEBs with no hump, joined the two ends, or a few rounds had run. The lowest hops found are given, with each sort of end in turn. Rates are from harmonic transition-state theory with quantum modes and no thermal expansion, times Skodje and Truhlar's tunnelling factor for a parabolic barrier. A prefactor is one saddle's rate divided by exp(−barrier/kT), so it includes the zero-point energy, which the barrier leaves out. Every method's rate has r²SCAN's prefactor, in which any other mode within 15 cm⁻¹ of zero counts as 15. The modes are the whole cell's, at the lower cutoff. Structures and charges are r²SCAN's. A way that was still unjoined after a few rounds of NEBs was dropped, unless those put it under every joined hop, in which case more were run. In, Ga and Zn count as bonded to O, F or N within 2.65, 2.35 and 2.5 Å, and to Cl within 0.35 more. Two anions are bonded within 2.1 Å, or 2.3 with Cl. A metal's count of O leaves out an added O₂. Its bond to O is broken or made if it passes that length by 0.15 Å on both sides.", "film's_making": "The film is modelled by 7 cubic, periodic and stoichiometric cells of 153 atoms, with no surface and no hydrogen of their own. A learned potential cooled each from a melt, at 30 K/ps from 1,900 to 700 K, at no pressure. Most compositions were cooled more slowly, but those like this one then tend to crystallise. 3 more of this film's cells were dropped for beginning to crystallise. r²SCAN relaxed the cells to zero pressure, though a cube keeps a shear stress of about 1 GPa, and aged them: it put a vacancy (neutral, and +2) or a proton at each O, or a hydride beside each metal atom, relaxed, undid that and relaxed again, and kept any form that was over 0.04 eV lower with no O–O or metal–metal bond. A wider search can still find lower ones. A sputtered or ALD film isn't made so, and its structure may differ.", "known_errors": "At 14 sites of seven such defects in two compositions, r²SCAN's search was repeated with about twice the starts and paths. Two, of F and Cl in an O's place, found lower starts and hadn't ended. Of the others' 14 lowest barriers, eight stayed within 0.05 eV, and six fell, by 3 to 23%, so a lower hop is often missed. Converged again in cells four times as large, in r²SCAN at the lower cutoff, 13 barriers moved by 0.06 eV (root mean square; 4% of their mean), and one of them by about 20%. Another, which moves 26 atoms, didn't converge there. At the same structures, 94 r²SCAN barriers, none of them O₂'s, differed in VASP by 0.05 eV (root mean square; 4% of their mean), and the oxide ion's by 9%. Against the RPA at the same structures, 131 barriers of F, Cl, N₂ and the oxide ion differed by 8% in r²SCAN, 4% in HSE06, 5% in DD-PBE0 and 14% in HISS (root mean squares, over their mean of 1.3 eV). But 31 of a peroxide were on average 5% under the RPA's in r²SCAN, and 28% over it in HSE06, 33% in DD-PBE0 and 55% in HISS. These defects' prefactors weren't tested, and nor was the harmonic approximation.", "lab_check": "We know of no measured barrier or rate that is surely this defect's, so these values are unchecked.", "cell": {"atoms": "In18 Zn54 O81", "side_Å": 12.27, "film's_density_g/cm³": 6.03}, "site": "cell 2, site 141, an O that was chosen at random, apart from its cell's others", "charges": [{"charge": "−2", "start": {"it_is": "an oxide ion", "its_anions": [{"atom": "O", "its_metals_(and_how_many_O_each_has)": "Zn at 1.98 Å (5 O), Zn at 1.99 Å (5 O), Zn at 2.03 Å (4 O), In at 2.18 Å (6 O)", "Bader_charge_e": -1.29}]}, "other_charges'_lowest_forms,_with_electrons_at_the_conduction_edge": {"0": {"away_Å": 2.3, "over_this_start,_with_that_move_but_no_barrier_eV": {"r²SCAN": 0.57, "HSE06": 0.75, "DD-PBE0": 1.37, "HISS": 1.58, "HSE06, relaxed": 0.77}}, "−1": {"away_Å": 0.2, "over_this_start,_with_that_move_but_no_barrier_eV": {"r²SCAN": 0.35, "HSE06": 0.64, "DD-PBE0": 0.95, "HISS": 1.08, "HSE06, relaxed": 0.64}}}, "search": "22 relaxations at neighbouring places, 22 NEBs and 22 saddles, some of which may be the same", "hops": [{"hop": "the spare oxide ion moves on", "the_spare's_place_moves,_whichever_O_takes_it,_by_Å": 1.5, "saddles_on_the_way": 1, "film's_change": {"furthest_move": "O by 1.50 Å", "move_over_0.5_Å": "5 O and 5 Zn", "bonds_broken": "2 In–O and 5 Zn–O", "bonds_made": "4 Zn–O"}, "saddle": {"its_unstable_mode_moves_most": "Zn", "moving_O's_metals": "Zn at 1.90 Å (4 O), Zn at 1.94 Å (4 O), Zn at 2.06 Å (5 O), Zn at 2.44 Å (5 O)", "atoms_within_3.5_Å_of_the_moving_O_xyz": "O 0.00 0.00 0.00; Zn -0.17 -0.41 -1.85; Zn -1.10 -0.23 1.58; Zn 0.26 1.82 0.94; Zn -0.24 -2.43 -0.17; O 0.35 0.73 2.67; O -2.62 -1.19 -0.21; O 0.93 2.79 -0.59; O 1.76 -0.73 -2.32; Zn -0.14 2.27 -2.05; O 1.60 -2.60 0.34; O -0.73 -2.09 2.13; O -0.80 -2.35 -2.09; O -1.23 0.89 -2.89; O -1.28 2.88 1.46; In 3.10 -1.48 -0.67", "imaginary_wavenumber_cm⁻¹": 45}, "end": {"it_is": "an oxide ion", "its_anions": [{"atom": "O", "its_metals_(and_how_many_O_each_has)": "Zn at 1.92 Å (4 O), Zn at 1.93 Å (4 O), Zn at 2.00 Å (4 O), In at 2.51 Å (6 O)", "Bader_charge_e": -1.3}]}, "end_over_the_start_eV": {"r²SCAN": 0.17, "HSE06": 0.06, "DD-PBE0": 0.06, "HISS": -0.12, "HSE06, relaxed": 0.06}, "barrier_eV": {"r²SCAN": 0.5, "HSE06": 0.47, "DD-PBE0": 0.47, "HISS": 0.4, "HSE06, relaxed": 0.47}, "barrier's_range_across_methods": {"eV": 0.11, "percent_of_their_mean": 23}, "zero-point_change_eV": 0.02, "rates": {"100 °C": {"prefactor_THz": 4.2, "log10_of_the_rate_per_second": {"r²SCAN": 5.8, "HSE06": 6.3, "DD-PBE0": 6.3, "HISS": 7.3, "HSE06, relaxed": 6.3}, "range_in_decades": 1.4}, "250 °C": {"prefactor_THz": 4.8, "log10_of_the_rate_per_second": {"r²SCAN": 7.8, "HSE06": 8.2, "DD-PBE0": 8.2, "HISS": 8.9, "HSE06, relaxed": 8.1}, "range_in_decades": 1.0}, "400 °C": {"prefactor_THz": 5.0, "log10_of_the_rate_per_second": {"r²SCAN": 8.9, "HSE06": 9.2, "DD-PBE0": 9.2, "HISS": 9.7, "HSE06, relaxed": 9.2}, "range_in_decades": 0.8}}}, {"hop": "the spare oxide ion moves on", "the_spare's_place_moves,_whichever_O_takes_it,_by_Å": 3.43, "saddles_on_the_way": 4, "film's_change": {"furthest_move": "O by 2.47 Å", "move_over_0.5_Å": "4 O and 2 Zn", "bonds_broken": "3 In–O and 4 Zn–O", "bonds_made": "2 In–O and 5 Zn–O"}, "saddle": {"its_unstable_mode_moves_most": "O", "moving_O's_metals": "Zn at 1.82 Å (4 O), Zn at 1.92 Å (4 O), Zn at 1.95 Å (4 O)", "atoms_within_3.5_Å_of_the_moving_O_xyz": "O 0.00 0.00 0.00; Zn -1.40 -0.93 0.68; Zn 1.89 -0.20 -0.20; Zn 0.02 1.56 1.18; O 2.00 1.38 1.05; O 1.76 -0.21 -2.12; O 0.20 2.78 -0.30; Zn -1.56 -0.79 -2.21; O -1.64 -2.24 -0.83; O -2.98 0.06 1.00; In -1.26 2.49 -1.71; O -1.11 -2.17 2.20; O -0.68 1.38 3.04; O -2.55 0.85 -2.19", "imaginary_wavenumber_cm⁻¹": 79}, "end": {"it_is": "an oxide ion", "its_anions": [{"atom": "O", "its_metals_(and_how_many_O_each_has)": "Zn at 1.91 Å (5 O), Zn at 2.00 Å (4 O), In at 2.02 Å (5 O), Zn at 2.02 Å (4 O)", "Bader_charge_e": -1.27}]}, "end_over_the_start_eV": {"r²SCAN": -0.48, "HSE06": -0.65, "DD-PBE0": -0.65, "HISS": -0.86, "HSE06, relaxed": -0.65}, "barrier_eV": {"r²SCAN": 0.59, "HSE06": 0.46, "DD-PBE0": 0.46, "HISS": 0.34, "HSE06, relaxed": 0.46}, "barrier's_range_across_methods": {"eV": 0.25, "percent_of_their_mean": 55}, "zero-point_change_eV": 0.04, "rates": {"100 °C": {"prefactor_THz": 0.6, "log10_of_the_rate_per_second": {"r²SCAN": 3.9, "HSE06": 5.6, "DD-PBE0": 5.6, "HISS": 7.3, "HSE06, relaxed": 5.6}, "range_in_decades": 3.4}, "250 °C": {"prefactor_THz": 0.75, "log10_of_the_rate_per_second": {"r²SCAN": 6.2, "HSE06": 7.5, "DD-PBE0": 7.4, "HISS": 8.6, "HSE06, relaxed": 7.5}, "range_in_decades": 2.4}, "400 °C": {"prefactor_THz": 0.82, "log10_of_the_rate_per_second": {"r²SCAN": 7.5, "HSE06": 8.5, "DD-PBE0": 8.5, "HISS": 9.4, "HSE06, relaxed": 8.5}, "range_in_decades": 1.9}}}], "barriers_of_the_other_hops_that_were_found,_in_r²SCAN_at_the_lower_cutoff_eV": [0.96, 0.97], "notes": ["r²SCAN's search also met a minimum 0.48 eV under the start, with the defect 3.4 Å away and 6 of the atoms moved by over 0.5 Å.", "In r²SCAN, another charge's lowest form lies under the top of every hop that was found, so it may sooner change its charge. Doing so in place may take more."]}, {"charge": "0", "start": {"it_is": "a peroxide ion", "bonds": ["O–O at 1.489 Å"], "its_anions": [{"atom": "O", "its_metals_(and_how_many_O_each_has)": "Zn at 1.94 Å (5 O), Zn at 2.09 Å (5 O), In at 2.42 Å (6 O)", "Bader_charge_e": -0.72}, {"atom": "O", "its_metals_(and_how_many_O_each_has)": "Zn at 2.01 Å (4 O), In at 2.16 Å (6 O), Zn at 2.50 Å (5 O)", "Bader_charge_e": -0.7}]}, "other_charges'_lowest_forms,_with_electrons_at_the_conduction_edge": {"−1": {"away_Å": 2.3, "over_this_start,_with_that_move_but_no_barrier_eV": {"r²SCAN": -0.23, "HSE06": -0.11, "DD-PBE0": -0.42, "HISS": -0.5, "HSE06, relaxed": -0.13}}, "−2": {"away_Å": 2.3, "over_this_start,_with_that_move_but_no_barrier_eV": {"r²SCAN": -0.57, "HSE06": -0.75, "DD-PBE0": -1.37, "HISS": -1.58, "HSE06, relaxed": -0.77}}}, "search": "36 relaxations at neighbouring places, 15 NEBs and 22 saddles, some of which may be the same", "hops": [{"hop": "the O–O bond passes to another pair of O", "saddles_on_the_way": 1, "film's_change": {"furthest_move": "O by 1.52 Å", "move_over_0.5_Å": "2 O and 1 Zn", "bonds_broken": "2 Zn–O", "bonds_made": "1 Zn–O"}, "saddle": {"its_unstable_mode_moves_most": "O", "bonds": ["O–O at 1.913 Å"], "its_anions": [{"atom": "O", "its_metals_(and_how_many_O_each_has)": "Zn at 1.98 Å (5 O), Zn at 2.18 Å (5 O), Zn at 2.23 Å (5 O), In at 2.24 Å (6 O)", "Bader_charge_e": -0.96}, {"atom": "O", "its_metals_(and_how_many_O_each_has)": "Zn at 1.93 Å (5 O), Zn at 2.01 Å (5 O), In at 2.19 Å (6 O)", "Bader_charge_e": -0.77}], "moving_O's_metals": "Zn at 1.93 Å (5 O), Zn at 2.01 Å (5 O), In at 2.19 Å (6 O)", "atoms_within_3.5_Å_of_the_moving_O_xyz": "O 0.00 0.00 0.00; O 1.39 1.23 -0.47; Zn 1.07 0.45 1.55; Zn 0.04 -1.94 0.51; O -1.74 -1.08 0.76; In -0.43 1.21 -1.77; O -2.07 1.60 -0.48; O 1.92 -1.46 1.36; O -1.74 -0.39 -2.34; Zn -1.75 -0.17 2.49; O 0.08 0.07 3.18; Zn -0.75 -2.00 -2.41; In -3.15 -0.42 -0.68; Zn -1.56 2.75 1.05; O 2.31 -1.52 -1.95; O -0.47 -3.25 -0.88", "imaginary_wavenumber_cm⁻¹": 217}, "end": {"it_is": "a peroxide ion", "bonds": ["O–O at 1.498 Å"], "its_anions": [{"atom": "O", "its_metals_(and_how_many_O_each_has)": "Zn at 1.91 Å (4 O), In at 2.15 Å (7 O)", "Bader_charge_e": -0.72}, {"atom": "O", "its_metals_(and_how_many_O_each_has)": "Zn at 2.00 Å (4 O), Zn at 2.26 Å (4 O), Zn at 2.41 Å (5 O), In at 2.64 Å (7 O)", "Bader_charge_e": -0.71}]}, "end_over_the_start_eV": {"r²SCAN": 0.37, "HSE06": 0.4, "DD-PBE0": 0.4, "HISS": 0.39, "HSE06, relaxed": 0.4}, "barrier_eV": {"r²SCAN": 0.94, "HSE06": 1.42, "DD-PBE0": 1.45, "HISS": 1.71, "HSE06, relaxed": 1.41}, "barrier's_range_across_methods": {"eV": 0.78, "percent_of_their_mean": 56}, "zero-point_change_eV": -0.06, "rates": {"100 °C": {"prefactor_THz": 62.0, "log10_of_the_rate_per_second": {"r²SCAN": 1.1, "HSE06": -5.5, "DD-PBE0": -5.7, "HISS": -9.4, "HSE06, relaxed": -5.3}, "range_in_decades": 10.5}, "250 °C": {"prefactor_THz": 49.0, "log10_of_the_rate_per_second": {"r²SCAN": 4.7, "HSE06": 0.0, "DD-PBE0": -0.2, "HISS": -2.8, "HSE06, relaxed": 0.1}, "range_in_decades": 7.5}, "400 °C": {"prefactor_THz": 45.0, "log10_of_the_rate_per_second": {"r²SCAN": 6.6, "HSE06": 3.0, "DD-PBE0": 2.8, "HISS": 0.8, "HSE06, relaxed": 3.1}, "range_in_decades": 5.8}}, "notes": ["At the saddle, in HSE06, DD-PBE0 and HISS, it's at least partly spin-polarised, though the structure was found without spin."]}], "barriers_of_the_other_hops_that_were_found,_in_r²SCAN_at_the_lower_cutoff_eV": [1.08, 1.75, 1.81], "notes": ["r²SCAN's search also met a minimum 0.33 eV under the start, with the defect 3.0 Å away and 3 of the atoms moved by over 0.5 Å.", "In r²SCAN, HSE06, DD-PBE0, HISS and relaxed HSE06, another charge's lowest form lies under the top of every hop that was found, so it may sooner change its charge in a film that has free electrons. Doing so in place may take more."]}], "note_on_the_runs": "A run of rough relaxations has up to four, with the time of all and the steps of the longest.", "run_times": ["rough r²SCAN relaxations of a search, in our DFT code, 15 runs (154 atoms): 192 to 1,706 s each on 4 vCPUs (AMD EPYC, Intel Xeon).", "rough r²SCAN bands, with their saddles and descents, in our DFT code, 37 runs (154 atoms): 141 to 5,667 s each on 4 vCPUs (AMD EPYC, Intel Xeon).", "r²SCAN saddle search and single point, in our DFT code, 3 runs (154 atoms): 242 to 849 s each on 8 vCPUs (Intel Xeon).", "single points in HSE06, DD-PBE0, HISS, with the search for lower states, in our DFT code, 6 runs (154 atoms): 34 to 182 s each on one H100.", "HSE06 saddle search and single point, in our DFT code, 3 runs (154 atoms): 24 to 35 s each on one H100.", "r²SCAN relaxation and single point, in our DFT code, 3 runs (154 atoms): 199 to 477 s each on 8 vCPUs (Intel Xeon).", "HSE06 relaxation and single point, in our DFT code, 3 runs (154 atoms): 19 to 30 s each on one H100.", "the whole cell's rough r²SCAN force constants, by finite differences, in our DFT code, 7 runs (154 atoms): 135 to 164 s each on one H100.", "single points in r²SCAN, HSE06, DD-PBE0, HISS, with the search for lower states, in our DFT code, 3 runs (154 atoms): 36 to 40 s each on one H100."]}